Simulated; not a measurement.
{"formula": "Fr2KBr3", "space_group": "P-3m1", "property": "effective masses", "method": {"name": "r²SCAN+rVV10 without spin–orbit coupling or phonons, as the bare bands' conductivity masses, averaged over each edge's carriers at 300 K", "program": "The DFT code and BoltzTraP2 26.3.1"}, "notes": ["A carrier's mass is the harmonic mean over directions.", "The distance to the next band is the least at one k-point, among the states within 0.1 eV of the edge.", "Spin–orbit coupling on its heavy atoms can change the masses markedly.", "The remaining notes are on the crystal's structure and ground state.", "Nearly all the compounds of Fr from which the hull is built are copies of like elements' compounds, so a missing competing phase is likelier than usual.", "The gap of a halide in r²SCAN+rVV10 is typically 25 to 35% too narrow, by our tests.", "With spin–orbit coupling a gap in r²SCAN+rVV10 is usually too narrow, so it needn't be nearer the real one than the gap without."], "caution": "Some of these results are doubtful; see the notes after them.", "values": {"electron_mass_mₑ": 0.36, "electron_masses_by_direction_mₑ": {"in the ab plane": 0.35, "along c": 0.38}, "electron_density_of_states_mass_mₑ": 0.35, "effective_density_of_conduction_states_at_300_K_per_cm3": 5.3e+18, "conduction_bottom_at": "Γ", "distance_to_the_next_conduction_band_eV": 1.26, "hole_mass_mₑ": 5.0, "hole_masses_by_direction_mₑ": {"in the ab plane": 6.3, "along c": 3.5}, "hole_density_of_states_mass_mₑ": 12, "effective_density_of_valence_states_at_300_K_per_cm3": 1e+21, "valence_top_at": "Γ", "distance_to_the_next_valence_band_eV": 0.0}, "structure": {"cell": {"a": 4.946, "c": 12.576}, "sites": [["Fr", "2d", "1/3", "2/3", 0.3188], ["K", "1a", 0, 0, 0], ["Br", "1b", 0, 0, 0.5], ["Br", "2d", "1/3", "2/3", 0.8629]], "relaxed_in": "r²SCAN+rVV10", "starting_structure": "a guess, made by putting other elements into another crystal's structure, with its cell estimated from like compounds, by learned potentials and a fit to DFT's volumes"}, "ground_state": {"method": "r²SCAN+rVV10", "program": "dft", "energy_above_hull_meV_per_atom": 49, "magnetic_order": "none"}, "notes_on_the_results": {"on_the_method": {"known_error": "We have no test on bands as narrow as its holes', whose masses depend strongly on the functional, and whose real carriers often hop as small polarons, while in our tests the electrons' masses of 12 semiconductors were 8% off HSE06's."}}, "run_times": {"this_property": ["r²SCAN+rVV10 single point with band energies, 2 runs (6 atoms, 50 k-points, bands at 31 k-points): 11 to 12 s each on 4 vCPUs (AMD EPYC).", "r²SCAN+rVV10 single point with band energies, 4 runs (6 atoms, 50 k-points): from 17 s (bands at 203 k-points) to 24 s (bands at 320 k-points) on 16 vCPUs (Intel Xeon), summing to 80 s.", "BoltzTraP2, band interpolation and Boltzmann transport (6 atoms, 9 bands, 490 irreducible k-points): 20 s on 4 vCPUs (AMD EPYC).", "Together these used 24 vCPU-minutes."]}}